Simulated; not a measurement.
{"material": "Pnma LaAsTe(001) on Fd-3m La₂Zr₂O₇(110)", "family": "junctions of semiconductors and insulators", "design": {"substrate": "La2Zr2O7", "film": "LaAsTe", "fit": 1}, "method": "One abrupt interface between two stoichiometric slabs in vacuum, at 0 K, with the film strained to the substrate. Indices are on the axes of each space group's standard setting. Each crystal was relaxed beforehand in r²SCAN+rVV10 in VASP. The learned potential PET-MAD ranked its faces and endings, and with D3 chose the arrangement, and but for magnetic metals and some other magnets set the film's thinning and inner displacements and each slab's far face, which DFT holds as they are. r²SCAN+rVV10 in our DFT code (PAW, 480 eV, dipole correction) relaxed up to 6 Å on each side of the interface, and the same atoms of each slab alone, for up to three pairs of endings. The values are those of the pair with the highest work of separation less the cost of its two cuts, which is the potential's less what the bare slabs gain in DFT. Band edges are those of the unstrained bulk crystals in HSE06, plus any spin–orbit shift from r²SCAN in VASP, lined up by the atoms' potentials in each slab's middle, and followed to the interface along any field there.", "check_against_measurements": {"summary": "The valence offsets were compared with published measurements on 103 pairs, whatever face was measured, and the conduction offsets on 40, many of them derived from measured gaps. They were 0.91 and 0.93 eV off (root mean square). Half of the valence offsets were within 0.38 eV, but 19 missed by over 1 eV, and the worst by 3.9 eV. Sorted afterwards, those with a face that is said to be made neutral by a partly filled plane, or with a warning of a field, did no better than predicting no change, and those with a gap of over 6 eV were about 1.2 eV off. The work and the dipole are unchecked. About a fifth of the library was added after this comparison: most of its magnets, ordered alloys and semimetals, every crystal of over 24 atoms, and those with Pr, Nd or a noble gas.", "properties": {"valence offset": {"bar": "missed, with a mean error in a change of 0.92 eV, against a bar of 0.35 and 1.76 for predicting no change", "least_change_taken_as_resolved": "0.95 eV"}, "conduction offset": {"bar": "missed, with a mean error in a change of 0.70 eV, against a bar of 0.35 and 1.42 for predicting no change", "least_change_taken_as_resolved": "0.95 eV"}}}, "known_limit": "Our DFT code often warns that a k-mesh, which is shifted off Γ, lacks the crystal's symmetry. For 107 bulk crystals with that warning, the HSE06 gaps were within 0.1 eV of VASP's. Its effect on the slabs is untested.", "warnings": ["Spin–orbit coupling may close or invert LaAsTe's gap, which these edges don't allow for, so they may be out by a few tenths of an eV.", "Nothing tests how far the two crystals would react in time, or whether this interface could be grown. Other faces, endings or oxygen contents can give very different values."], "caution": "Some of these results are doubtful; see the notes after them.", "substrate": {"formula": "La2Zr2O7", "space_group": "Fd-3m", "lattice_lengths_A": [10.784, 10.784, 10.784], "face": "(110)", "cells_in_the_ending": 1, "outer_planes_before_relaxing": "O₂, LaZr at 0.3 Å, O₂ at 0.7 Å, La₂Zr₂O₆ at 2.2 Å (the cut goes through a plane of O₄, and leaves it partly filled, with O₂)", "on_the_relaxed_bare_face": "each element's outermost atom lies at a depth of 0.0 Å for O, 0.2 Å for La and 0.3 Å for Zr", "hse06_gap_eV": 5.55, "r2scan_rvv10_gap_without_spin_orbit_coupling_eV": 4.49, "spin_orbit_coupling_included": true, "bare_ionisation_energy_eV": 6.65, "bare_electron_affinity_eV": 1.1}, "film": {"formula": "LaAsTe", "space_group": "Pnma", "lattice_lengths_A": [7.898, 4.183, 10.36], "face": "(001)", "cells_in_the_ending": 1, "outer_planes_before_relaxing": "LaTe, As at 1.2 Å, As at 2.0 Å", "on_the_relaxed_bare_face": "each element's outermost atom lies at a depth of 0.0 Å for Te, 0.5 Å for La and 1.2 Å for As", "note": "The lattice lengths are the unstrained crystal's, and the bare levels the strained film's.", "hse06_gap_eV": 0.46, "r2scan_rvv10_gap_without_spin_orbit_coupling_eV": 0.27, "spin_orbit_coupling_included": true, "bare_ionisation_energy_eV": 4.12, "bare_electron_affinity_eV": 3.67}, "fit": "5 cells of LaAsTe(001) on 2 of La₂Zr₂O₇(110), with [100] along [1-10], in 164.5 Å² and 370 atoms; the film is strained by +3.1% and −3.5% in the plane and +0.5% along its normal", "values": {"valence_offset_eV": 3.24, "conduction_offset_eV": -1.85, "work_of_separation_J_per_m2": 0.72, "shortest_distance_across_A": 2.25, "interface_dipole_eV": 0.72, "alignment": "straddling (type I), with the lower conduction edge in LaAsTe and the higher valence edge in LaAsTe"}, "standard_errors": {}, "definitions": {"valence_offset_eV": "The film's valence edge less the substrate's.", "conduction_offset_eV": "The film's conduction edge less the substrate's.", "work_of_separation_J_per_m2": "The energy to part the interface into two relaxed slabs, with the film still strained.", "shortest_distance_across_A": "The shortest distance between an atom of the substrate and one of the film.", "interface_dipole_eV": "How far joining raises the film's levels against the substrate's, from where a common vacuum level puts them."}, "search": ["the learned potential PET-MAD, with D3's dispersion, relaxed 32 placings, and has a work of separation of 0.74 J/m² for this one", "La₂Zr₂O₇ ends, before relaxing and in one cell of its face, in O₂, LaZr at 0.3 Å, O₂ at 0.7 Å, La₂Zr₂O₆ at 2.2 Å (the cut goes through a plane of O₄, and leaves it partly filled, with O₂)", "LaAsTe ends, before relaxing and in one cell of its face, in LaTe, As at 1.2 Å, As at 2.0 Å"], "other_endings": [], "bonding": "shortest distance across 2.25 Å (La–O, the film's atom first); contacts within 1.17 times their covalent radii and 0.7 Å of both atoms' shortest: La–O 3.0 per nm² at 2.25–3.05 Å, Te–La 3.0 per nm² at 3.04–3.62 Å, Te–Zr 0.6 per nm² at 3.38 Å", "structure": {"cell_A": [[7.625, 0.0, 0.0], [0.0, 21.567, 0.0], [0.0, 0.0, 60.48]], "symbols": "O O La Zr O O La La Zr Zr O O O O O O O O O O La La Zr Zr O O O O La La Zr Zr O O O O O O O O O O La La Zr Zr O O O O La La Zr Zr O O O O O O O O O O La La Zr Zr O O O O La La Zr Zr O O O O O O O O O O La La Zr Zr O O O O La La Zr Zr O O O O O O O O La Zr O O O O La Zr O O La La Zr Zr O O O O O O O O O O La La Zr Zr O O O O La La Zr Zr O O O O O O O O O O La La Zr Zr O O O O La La Zr Zr O O O O O O O O O O La La Zr Zr O O O O La La Zr Zr O O O O O O O O O O La La Zr Zr O O O O La La Zr Zr O O O O O O O O La Zr O O La Te As As Te La La Te As As Te La La Te As As Te La La Te As As Te La La Te As As Te La La Te As As Te La La Te As As Te La La Te As As Te La La Te As As Te La La Te As As Te La La Te As As Te La La Te As As Te La La Te As As Te La La Te As As Te La La Te As As Te La La Te As As Te La La Te As As Te La La Te As As Te La La Te As As Te La La Te As As Te La La Te As As Te La La Te As As Te La La Te As As Te La La Te As As Te La La Te As As Te La", "substrate_atoms": 220, "positions_from_the_learned_potential_A": [[5.93, 8.13, 7.29], [1.7, 8.14, 7.28], [3.81, 9.62, 7.51], [7.62, 9.26, 7.61], [1.49, 0.01, 7.84], [6.13, 0.01, 7.83], [1.93, 6.74, 9.29], [5.7, 6.74, 9.28], [1.81, 1.2, 9.45], [5.82, 1.2, 9.45], [3.81, 8.34, 9.32], [0.0, 5.55, 9.43], [0.0, 2.13, 9.38], [3.81, 0.68, 9.16], [0.0, 8.57, 9.44], [3.81, 5.23, 9.37], [1.6, 21.53, 10.97], [2.25, 2.71, 10.83], [5.37, 2.71, 10.82], [6.03, 21.53, 10.98], [7.62, 4.05, 11.13], [3.81, 9.31, 11.36], [7.62, 9.36, 11.35], [3.81, 4.12, 11.13], [6.03, 8.11, 11.61], [5.38, 5.39, 11.64], [2.24, 5.39, 11.64], [1.6, 8.11, 11.62], [5.72, 1.35, 13.17], [1.91, 1.35, 13.17], [5.72, 6.74, 13.17], [1.91, 6.74, 13.17], [0.0, 2.7, 13.17], [3.81, 0.0, 13.17], [3.81, 7.63, 13.17], [0.0, 5.85, 13.17], [3.81, 3.16, 13.17], [0.0, 10.32, 13.17], [5.39, 5.39, 14.75], [6.05, 8.09, 14.75], [1.58, 8.09, 14.75], [2.23, 5.39, 14.75], [3.81, 9.44, 15.08], [0.0, 4.04, 15.08], [3.81, 4.04, 15.08], [0.0, 9.44, 15.08], [2.23, 2.7, 15.41], [1.58, 0.0, 15.41], [6.05, 0.0, 15.41], [5.39, 2.7, 15.41], [1.91, 6.74, 16.99], [5.72, 6.74, 16.99], [1.91, 1.35, 16.99], [5.72, 1.35, 16.99], [3.81, 8.09, 16.99], [0.0, 5.39, 16.99], [0.0, 2.23, 16.99], [3.81, 0.46, 16.99], [0.0, 8.55, 16.99], [3.81, 4.93, 16.99], [1.58, 0.0, 18.57], [2.23, 2.7, 18.57], [5.39, 2.7, 18.57], [6.05, 0.0, 18.57], [0.0, 4.04, 18.89], [3.81, 9.44, 18.89], [0.0, 9.44, 18.89], [3.81, 4.04, 18.89], [6.05, 8.09, 19.22], [5.39, 5.39, 19.22], [2.23, 5.39, 19.22], [1.58, 8.09, 19.22], [5.72, 1.35, 20.8], [1.91, 1.35, 20.8], [5.72, 6.74, 20.8], [1.91, 6.74, 20.8], [0.0, 2.7, 20.8], [3.81, 0.0, 20.8], [3.81, 7.63, 20.8], [0.0, 5.85, 20.8], [3.81, 3.16, 20.8], [0.0, 10.32, 20.8], [5.38, 5.35, 22.24], [6.04, 8.11, 22.4], [1.59, 8.12, 22.3], [2.21, 5.4, 22.36], [3.79, 9.31, 22.64], [7.56, 4.02, 22.82], [3.8, 4.09, 22.77], [0.02, 9.37, 22.65], [2.22, 2.74, 23.16], [1.51, 0.05, 23.15], [5.96, 21.53, 23.0], [5.32, 2.7, 23.09], [1.97, 6.57, 24.5], [5.67, 6.76, 24.57], [1.77, 1.39, 24.66], [5.7, 1.23, 24.47], [3.63, 8.32, 24.67], [7.57, 5.55, 24.46], [7.52, 2.14, 24.53], [3.73, 0.59, 24.77], [0.22, 8.51, 24.56], [3.9, 5.25, 24.46], [1.29, 0.31, 26.45], [6.07, 0.08, 26.11], [4.11, 9.77, 26.51], [7.52, 9.28, 26.34], [5.84, 8.18, 26.42], [0.92, 8.25, 27.76], [5.93, 18.92, 7.29], [1.7, 18.92, 7.28], [3.81, 20.41, 7.51], [7.62, 20.04, 7.61], [1.49, 10.79, 7.84], [6.13, 10.79, 7.83], [1.93, 17.53, 9.29], [5.7, 17.53, 9.28], [1.81, 11.99, 9.45], [5.82, 11.98, 9.45], [3.81, 19.12, 9.32], [0.0, 16.33, 9.43], [0.0, 12.92, 9.38], [3.81, 11.46, 9.16], [0.0, 19.35, 9.44], [3.81, 16.01, 9.37], [1.6, 10.75, 10.97], [2.25, 13.49, 10.83], [5.37, 13.5, 10.82], [6.03, 10.75, 10.98], [7.62, 14.84, 11.13], [3.81, 20.1, 11.36], [7.62, 20.14, 11.35], [3.81, 14.9, 11.13], [6.03, 18.89, 11.61], [5.38, 16.17, 11.64], [2.24, 16.17, 11.64], [1.6, 18.89, 11.62], [5.72, 12.13, 13.17], [1.91, 12.13, 13.17], [5.72, 17.52, 13.17], [1.91, 17.52, 13.17], [0.0, 13.48, 13.17], [3.81, 10.78, 13.17], [3.81, 18.41, 13.17], [0.0, 16.64, 13.17], [3.81, 13.94, 13.17], [0.0, 21.11, 13.17], [5.39, 16.18, 14.75], [6.05, 18.87, 14.75], [1.58, 18.87, 14.75], [2.23, 16.18, 14.75], [3.81, 20.22, 15.08], [0.0, 14.83, 15.08], [3.81, 14.83, 15.08], [0.0, 20.22, 15.08], [2.23, 13.48, 15.41], [1.58, 10.78, 15.41], [6.05, 10.78, 15.41], [5.39, 13.48, 15.41], [1.91, 17.52, 16.99], [5.72, 17.52, 16.99], [1.91, 12.13, 16.99], [5.72, 12.13, 16.99], [3.81, 18.87, 16.99], [0.0, 16.18, 16.99], [0.0, 13.02, 16.99], [3.81, 11.25, 16.99], [0.0, 19.33, 16.99], [3.81, 15.71, 16.99], [1.58, 10.78, 18.57], [2.23, 13.48, 18.57], [5.39, 13.48, 18.57], [6.05, 10.78, 18.57], [0.0, 14.83, 18.89], [3.81, 20.22, 18.89], [0.0, 20.22, 18.89], [3.81, 14.83, 18.89], [6.05, 18.87, 19.22], [5.39, 16.18, 19.22], [2.23, 16.18, 19.22], [1.58, 18.87, 19.22], [5.72, 12.13, 20.8], [1.91, 12.13, 20.8], [5.72, 17.52, 20.8], [1.91, 17.52, 20.8], [0.0, 13.48, 20.8], [3.81, 10.78, 20.8], [3.81, 18.41, 20.8], [0.0, 16.64, 20.8], [3.81, 13.94, 20.8], [0.0, 21.11, 20.8], [5.38, 16.17, 22.34], [6.03, 18.87, 22.42], [1.56, 19.0, 22.2], [2.24, 16.17, 22.36], [3.72, 20.09, 22.65], [0.06, 14.88, 22.81], [3.8, 14.88, 22.8], [0.01, 20.18, 22.65], [2.26, 13.46, 23.15], [1.62, 10.74, 23.06], [6.05, 10.75, 23.05], [5.45, 13.51, 23.08], [2.0, 17.31, 25.05], [5.67, 17.44, 24.61], [1.84, 11.97, 24.59], [5.85, 12.09, 24.49], [3.67, 18.9, 24.61], [0.03, 16.29, 24.59], [0.06, 12.95, 24.7], [3.86, 11.64, 24.87], [0.21, 19.38, 24.56], [3.83, 15.88, 24.6], [1.56, 10.65, 26.19], [6.2, 10.84, 26.1], [4.0, 20.37, 26.41], [7.51, 20.15, 26.31], [5.89, 18.98, 26.46], [1.5, 19.09, 27.02], [4.65, 3.68, 52.63], [2.49, 1.51, 53.2], [0.03, 3.71, 51.94], [6.36, 1.52, 51.08], [3.8, 3.68, 49.66], [1.46, 1.52, 49.88], [5.32, 1.53, 47.82], [0.11, 3.68, 47.78], [2.54, 1.45, 46.59], [3.88, 3.77, 45.8], [6.29, 1.52, 44.62], [1.08, 3.68, 44.58], [4.9, 3.68, 42.61], [2.48, 1.52, 42.57], [0.06, 3.76, 41.39], [6.35, 1.46, 40.6], [3.93, 3.68, 39.42], [1.51, 1.53, 39.37], [5.32, 1.53, 37.4], [0.11, 3.68, 37.36], [2.54, 1.45, 36.18], [3.88, 3.77, 35.39], [6.29, 1.52, 34.21], [1.08, 3.68, 34.17], [4.94, 3.69, 32.2], [2.46, 1.59, 32.13], [0.1, 3.67, 30.88], [6.31, 1.65, 30.13], [2.26, 3.8, 26.84], [1.26, 1.46, 28.6], [4.65, 7.99, 52.63], [2.49, 5.83, 53.2], [0.03, 8.02, 51.94], [6.36, 5.83, 51.08], [3.8, 7.99, 49.66], [1.46, 5.84, 49.88], [5.32, 5.85, 47.82], [0.11, 8.0, 47.78], [2.54, 5.77, 46.59], [3.88, 8.08, 45.8], [6.29, 5.84, 44.62], [1.08, 7.99, 44.58], [4.9, 7.99, 42.61], [2.48, 5.84, 42.57], [0.06, 8.07, 41.39], [6.35, 5.77, 40.6], [3.93, 8.0, 39.42], [1.51, 5.85, 39.37], [5.32, 5.85, 37.4], [0.11, 8.0, 37.36], [2.54, 5.77, 36.18], [3.88, 8.08, 35.39], [6.29, 5.84, 34.21], [1.08, 7.99, 34.17], [4.83, 7.98, 32.25], [2.47, 5.78, 32.1], [7.56, 7.96, 31.05], [6.31, 5.78, 30.19], [3.94, 7.9, 29.16], [1.3, 6.16, 28.86], [4.65, 12.3, 52.63], [2.49, 10.14, 53.2], [0.03, 12.33, 51.94], [6.36, 10.15, 51.08], [3.8, 12.31, 49.66], [1.46, 10.15, 49.88], [5.32, 10.16, 47.82], [0.11, 12.31, 47.78], [2.54, 10.08, 46.59], [3.88, 12.39, 45.8], [6.29, 10.15, 44.62], [1.08, 12.3, 44.58], [4.9, 12.3, 42.61], [2.48, 10.15, 42.57], [0.06, 12.38, 41.39], [6.35, 10.08, 40.6], [3.93, 12.31, 39.42], [1.51, 10.16, 39.37], [5.32, 10.16, 37.4], [0.11, 12.31, 37.36], [2.54, 10.08, 36.18], [3.88, 12.39, 35.39], [6.29, 10.15, 34.21], [1.08, 12.3, 34.17], [4.91, 12.28, 32.1], [2.5, 10.17, 32.29], [7.6, 12.34, 30.88], [6.26, 10.06, 30.1], [3.84, 12.24, 28.76], [1.55, 10.03, 29.26], [4.65, 16.62, 52.63], [2.49, 14.45, 53.2], [0.03, 16.65, 51.94], [6.36, 14.46, 51.08], [3.8, 16.62, 49.66], [1.46, 14.46, 49.88], [5.32, 14.47, 47.82], [0.11, 16.63, 47.78], [2.54, 14.39, 46.59], [3.88, 16.71, 45.8], [6.29, 14.46, 44.62], [1.08, 16.62, 44.58], [4.9, 16.62, 42.61], [2.48, 14.46, 42.57], [0.06, 16.7, 41.39], [6.35, 14.4, 40.6], [3.93, 16.63, 39.42], [1.51, 14.47, 39.37], [5.32, 14.47, 37.4], [0.11, 16.63, 37.36], [2.54, 14.39, 36.18], [3.88, 16.71, 35.39], [6.29, 14.46, 34.21], [1.08, 16.62, 34.17], [4.95, 16.65, 32.14], [2.6, 14.49, 32.26], [0.0, 16.6, 30.88], [6.34, 14.48, 30.01], [3.67, 16.54, 28.17], [1.67, 14.42, 29.3], [4.65, 20.93, 52.63], [2.49, 18.77, 53.2], [0.03, 20.96, 51.94], [6.36, 18.77, 51.08], [3.8, 20.93, 49.66], [1.46, 18.78, 49.88], [5.32, 18.79, 47.82], [0.11, 20.94, 47.78], [2.54, 18.71, 46.59], [3.88, 21.02, 45.8], [6.29, 18.78, 44.62], [1.08, 20.93, 44.58], [4.9, 20.93, 42.61], [2.48, 18.78, 42.57], [0.06, 21.01, 41.39], [6.35, 18.71, 40.6], [3.93, 20.94, 39.42], [1.51, 18.79, 39.37], [5.32, 18.79, 37.4], [0.11, 20.94, 37.36], [2.54, 18.71, 36.18], [3.88, 21.02, 35.39], [6.29, 18.78, 34.21], [1.08, 20.93, 34.17], [4.89, 20.97, 32.25], [2.56, 18.76, 32.32], [7.58, 20.99, 30.87], [6.3, 18.81, 30.07], [3.74, 21.16, 29.31], [1.65, 18.7, 29.24]], "relaxed_positions_A": [[5.93, 8.13, 7.29], [1.7, 8.14, 7.28], [3.81, 9.62, 7.51], [7.62, 9.26, 7.61], [1.49, 0.01, 7.84], [6.13, 0.01, 7.83], [1.93, 6.74, 9.29], [5.7, 6.74, 9.28], [1.81, 1.2, 9.45], [5.82, 1.2, 9.45], [3.81, 8.34, 9.32], [0.0, 5.55, 9.43], [0.0, 2.13, 9.38], [3.81, 0.68, 9.16], [0.0, 8.57, 9.44], [3.81, 5.23, 9.37], [1.6, 21.53, 10.97], [2.25, 2.71, 10.83], [5.37, 2.71, 10.82], [6.03, 21.53, 10.98], [7.62, 4.05, 11.13], [3.81, 9.31, 11.36], [7.62, 9.36, 11.35], [3.81, 4.12, 11.13], [6.03, 8.11, 11.61], [5.38, 5.39, 11.64], [2.24, 5.39, 11.64], [1.6, 8.11, 11.62], [5.72, 1.35, 13.17], [1.91, 1.35, 13.17], [5.72, 6.74, 13.17], [1.91, 6.74, 13.17], [0.0, 2.7, 13.17], [3.81, 0.0, 13.17], [3.81, 7.63, 13.17], [0.0, 5.85, 13.17], [3.81, 3.16, 13.17], [0.0, 10.32, 13.17], [5.39, 5.39, 14.75], [6.05, 8.09, 14.75], [1.58, 8.09, 14.75], [2.23, 5.39, 14.75], [3.81, 9.44, 15.08], [0.0, 4.04, 15.08], [3.81, 4.04, 15.08], [0.0, 9.44, 15.08], [2.23, 2.7, 15.41], [1.58, 0.0, 15.41], [6.05, 0.0, 15.41], [5.39, 2.7, 15.41], [1.91, 6.74, 16.99], [5.72, 6.74, 16.99], [1.91, 1.35, 16.99], [5.72, 1.35, 16.99], [3.81, 8.09, 16.99], [0.0, 5.39, 16.99], [0.0, 2.23, 16.99], [3.81, 0.46, 16.99], [0.0, 8.55, 16.99], [3.81, 4.93, 16.99], [1.58, 0.0, 18.57], [2.23, 2.7, 18.57], [5.39, 2.7, 18.57], [6.05, 0.0, 18.57], [0.0, 4.04, 18.89], [3.81, 9.44, 18.89], [0.0, 9.44, 18.89], [3.81, 4.04, 18.89], [6.05, 8.09, 19.22], [5.39, 5.39, 19.22], [2.23, 5.39, 19.22], [1.58, 8.09, 19.22], [5.72, 1.35, 20.8], [1.91, 1.35, 20.8], [5.72, 6.74, 20.8], [1.91, 6.74, 20.8], [0.0, 2.7, 20.8], [3.81, 0.0, 20.8], [3.81, 7.63, 20.8], [0.0, 5.85, 20.8], [3.81, 3.16, 20.8], [0.0, 10.32, 20.8], [5.39, 5.35, 22.26], [6.03, 8.1, 22.41], [1.59, 8.12, 22.31], [2.2, 5.39, 22.37], [3.79, 9.33, 22.66], [7.57, 4.03, 22.82], [3.81, 4.09, 22.76], [0.01, 9.37, 22.65], [2.23, 2.73, 23.16], [1.52, 0.04, 23.13], [5.97, 21.53, 23.0], [5.33, 2.7, 23.08], [1.97, 6.56, 24.52], [5.68, 6.74, 24.6], [1.79, 1.38, 24.64], [5.71, 1.24, 24.47], [3.65, 8.29, 24.68], [7.58, 5.54, 24.48], [7.54, 2.12, 24.52], [3.74, 0.55, 24.73], [0.21, 8.53, 24.57], [3.9, 5.23, 24.46], [1.33, 0.3, 26.46], [6.09, 0.08, 26.11], [4.1, 9.77, 26.5], [7.51, 9.3, 26.35], [5.85, 8.19, 26.44], [0.97, 8.22, 27.71], [5.93, 18.92, 7.29], [1.7, 18.92, 7.28], [3.81, 20.41, 7.51], [7.62, 20.04, 7.61], [1.49, 10.79, 7.84], [6.13, 10.79, 7.83], [1.93, 17.53, 9.29], [5.7, 17.53, 9.28], [1.81, 11.99, 9.45], [5.82, 11.98, 9.45], [3.81, 19.12, 9.32], [0.0, 16.33, 9.43], [0.0, 12.92, 9.38], [3.81, 11.46, 9.16], [0.0, 19.35, 9.44], [3.81, 16.01, 9.37], [1.6, 10.75, 10.97], [2.25, 13.49, 10.83], [5.37, 13.5, 10.82], [6.03, 10.75, 10.98], [7.62, 14.84, 11.13], [3.81, 20.1, 11.36], [7.62, 20.14, 11.35], [3.81, 14.9, 11.13], [6.03, 18.89, 11.61], [5.38, 16.17, 11.64], [2.24, 16.17, 11.64], [1.6, 18.89, 11.62], [5.72, 12.13, 13.17], [1.91, 12.13, 13.17], [5.72, 17.52, 13.17], [1.91, 17.52, 13.17], [0.0, 13.48, 13.17], [3.81, 10.78, 13.17], [3.81, 18.41, 13.17], [0.0, 16.64, 13.17], [3.81, 13.94, 13.17], [0.0, 21.11, 13.17], [5.39, 16.18, 14.75], [6.05, 18.87, 14.75], [1.58, 18.87, 14.75], [2.23, 16.18, 14.75], [3.81, 20.22, 15.08], [0.0, 14.83, 15.08], [3.81, 14.83, 15.08], [0.0, 20.22, 15.08], [2.23, 13.48, 15.41], [1.58, 10.78, 15.41], [6.05, 10.78, 15.41], [5.39, 13.48, 15.41], [1.91, 17.52, 16.99], [5.72, 17.52, 16.99], [1.91, 12.13, 16.99], [5.72, 12.13, 16.99], [3.81, 18.87, 16.99], [0.0, 16.18, 16.99], [0.0, 13.02, 16.99], [3.81, 11.25, 16.99], [0.0, 19.33, 16.99], [3.81, 15.71, 16.99], [1.58, 10.78, 18.57], [2.23, 13.48, 18.57], [5.39, 13.48, 18.57], [6.05, 10.78, 18.57], [0.0, 14.83, 18.89], [3.81, 20.22, 18.89], [0.0, 20.22, 18.89], [3.81, 14.83, 18.89], [6.05, 18.87, 19.22], [5.39, 16.18, 19.22], [2.23, 16.18, 19.22], [1.58, 18.87, 19.22], [5.72, 12.13, 20.8], [1.91, 12.13, 20.8], [5.72, 17.52, 20.8], [1.91, 17.52, 20.8], [0.0, 13.48, 20.8], [3.81, 10.78, 20.8], [3.81, 18.41, 20.8], [0.0, 16.64, 20.8], [3.81, 13.94, 20.8], [0.0, 21.11, 20.8], [5.4, 16.17, 22.35], [6.03, 18.87, 22.42], [1.56, 18.99, 22.2], [2.24, 16.16, 22.35], [3.71, 20.1, 22.67], [0.07, 14.89, 22.81], [3.8, 14.88, 22.8], [0.0, 20.18, 22.65], [2.26, 13.46, 23.15], [1.6, 10.74, 23.06], [6.05, 10.76, 23.04], [5.45, 13.51, 23.07], [2.0, 17.3, 25.1], [5.68, 17.45, 24.61], [1.84, 11.98, 24.59], [5.84, 12.11, 24.48], [3.67, 18.89, 24.63], [0.04, 16.28, 24.62], [0.05, 12.95, 24.68], [3.86, 11.55, 24.79], [0.2, 19.37, 24.56], [3.84, 15.87, 24.6], [1.56, 10.69, 26.24], [6.19, 10.85, 26.1], [4.0, 20.38, 26.42], [7.51, 20.14, 26.31], [5.9, 18.98, 26.47], [1.49, 19.06, 27.04], [4.62, 3.68, 52.65], [2.46, 1.52, 53.22], [0.0, 3.71, 51.96], [6.34, 1.52, 51.1], [3.78, 3.68, 49.68], [1.43, 1.52, 49.9], [5.3, 1.53, 47.84], [0.09, 3.69, 47.8], [2.51, 1.45, 46.62], [3.85, 3.77, 45.82], [6.26, 1.52, 44.64], [1.06, 3.68, 44.6], [4.87, 3.68, 42.63], [2.45, 1.52, 42.59], [0.03, 3.76, 41.41], [6.32, 1.46, 40.62], [3.9, 3.69, 39.44], [1.48, 1.53, 39.39], [5.3, 1.53, 37.42], [0.09, 3.69, 37.38], [2.51, 1.45, 36.2], [3.85, 3.77, 35.41], [6.26, 1.52, 34.23], [1.06, 3.68, 34.19], [4.92, 3.68, 32.24], [2.41, 1.57, 32.15], [0.13, 3.68, 30.96], [6.3, 1.6, 30.18], [2.31, 3.84, 26.89], [1.28, 1.45, 28.58], [4.62, 7.99, 52.65], [2.46, 5.83, 53.22], [0.0, 8.02, 51.96], [6.34, 5.84, 51.1], [3.78, 7.99, 49.68], [1.43, 5.84, 49.9], [5.3, 5.85, 47.84], [0.09, 8.0, 47.8], [2.51, 5.77, 46.62], [3.85, 8.08, 45.82], [6.26, 5.84, 44.64], [1.06, 7.99, 44.6], [4.87, 7.99, 42.63], [2.45, 5.84, 42.59], [0.03, 8.07, 41.41], [6.32, 5.77, 40.62], [3.9, 8.0, 39.44], [1.48, 5.85, 39.39], [5.3, 5.85, 37.42], [0.09, 8.0, 37.38], [2.51, 5.77, 36.2], [3.85, 8.08, 35.41], [6.26, 5.84, 34.23], [1.06, 7.99, 34.19], [4.83, 7.97, 32.29], [2.43, 5.79, 32.13], [7.59, 7.94, 31.08], [6.29, 5.8, 30.23], [3.97, 7.94, 29.2], [1.34, 6.18, 28.88], [4.62, 12.3, 52.65], [2.46, 10.14, 53.22], [0.0, 12.34, 51.96], [6.34, 10.15, 51.1], [3.78, 12.31, 49.68], [1.43, 10.15, 49.9], [5.3, 10.16, 47.84], [0.09, 12.31, 47.8], [2.51, 10.08, 46.62], [3.85, 12.39, 45.82], [6.26, 10.15, 44.64], [1.06, 12.3, 44.6], [4.87, 12.31, 42.63], [2.45, 10.15, 42.59], [0.03, 12.38, 41.41], [6.32, 10.08, 40.62], [3.9, 12.31, 39.44], [1.48, 10.16, 39.39], [5.3, 10.16, 37.42], [0.09, 12.31, 37.38], [2.51, 10.08, 36.2], [3.85, 12.39, 35.41], [6.26, 10.15, 34.23], [1.06, 12.3, 34.19], [4.87, 12.28, 32.15], [2.44, 10.16, 32.28], [7.61, 12.31, 30.95], [6.2, 10.09, 30.11], [3.88, 12.24, 28.84], [1.56, 10.02, 29.22], [4.62, 16.62, 52.65], [2.46, 14.46, 53.22], [0.0, 16.65, 51.96], [6.34, 14.46, 51.1], [3.78, 16.62, 49.68], [1.43, 14.47, 49.9], [5.3, 14.48, 47.84], [0.09, 16.63, 47.8], [2.51, 14.39, 46.62], [3.85, 16.71, 45.82], [6.26, 14.46, 44.64], [1.06, 16.62, 44.6], [4.87, 16.62, 42.63], [2.45, 14.46, 42.59], [0.03, 16.7, 41.41], [6.32, 14.4, 40.62], [3.9, 16.63, 39.44], [1.48, 14.47, 39.39], [5.3, 14.48, 37.42], [0.09, 16.63, 37.38], [2.51, 14.39, 36.2], [3.85, 16.71, 35.41], [6.26, 14.46, 34.23], [1.06, 16.62, 34.19], [4.91, 16.64, 32.18], [2.53, 14.48, 32.26], [0.01, 16.6, 30.97], [6.3, 14.44, 30.07], [3.68, 16.49, 28.18], [1.64, 14.4, 29.27], [4.62, 20.93, 52.65], [2.46, 18.77, 53.22], [0.0, 20.96, 51.96], [6.34, 18.78, 51.1], [3.78, 20.93, 49.68], [1.43, 18.78, 49.9], [5.3, 18.79, 47.84], [0.09, 20.94, 47.8], [2.51, 18.71, 46.62], [3.85, 21.02, 45.82], [6.26, 18.78, 44.64], [1.06, 20.93, 44.6], [4.87, 20.93, 42.63], [2.45, 18.78, 42.59], [0.03, 21.01, 41.41], [6.32, 18.71, 40.62], [3.9, 20.94, 39.44], [1.48, 18.79, 39.39], [5.3, 18.79, 37.42], [0.09, 20.94, 37.38], [2.51, 18.71, 36.2], [3.85, 21.02, 35.41], [6.26, 18.78, 34.23], [1.06, 20.93, 34.19], [4.88, 20.97, 32.29], [2.53, 18.77, 32.35], [7.64, 21.03, 30.93], [6.29, 18.73, 30.1], [3.76, 21.14, 29.35], [1.67, 18.67, 29.25]], "largest_force_eV_per_A": 0.035}, "notes_on_the_results": {"warnings": ["La₂Zr₂O₇'s bare levels, and so the dipole, are those of its partly filled plane, and may be far from a real surface's. So may the line-up, where the crystals hardly bond.", "The joined cell has rearranged, moving an atom of Te in LaAsTe by 2.7 Å, and another search could end elsewhere.", "The crystals have begun to react or mix, and the values include that. These atoms have lost at least half of their shortest bonds to their own crystal, and are bonded to the other: 1 Te of LaAsTe (from As to Zr)."]}, "run_times": ["structure search with the learned potential PET-MAD and D3 (370 atoms): 1,015 s on 16 vCPUs (AMD EPYC).", "r²SCAN+rVV10 potentials and edges of a bulk crystal in our DFT code, 2 runs (12 to 22 atoms): 9 to 10 s each on 16 vCPUs (AMD EPYC, Intel Xeon).", "HSE06 band edges of a bulk crystal in our DFT code (22 atoms): 13 s on 60 vCPUs (AMD EPYC).", "HSE06 band edges of a bulk crystal in our DFT code (12 atoms): 24 s on 16 vCPUs (AMD EPYC).", "r²SCAN+rVV10 relaxation of a slab in our DFT code (370 atoms): 2,053 s on 60 vCPUs (Intel Xeon).", "r²SCAN+rVV10 single point of a slab in our DFT code (370 atoms): 634 s on 60 vCPUs (Intel Xeon).", "r²SCAN+rVV10 relaxation of a slab in our DFT code, 2 runs (150 to 220 atoms): 375 to 831 s each on 16 vCPUs (AMD EPYC, Intel Xeon).", "r²SCAN+rVV10 single point of a slab in our DFT code, 2 runs (150 to 220 atoms): 281 to 552 s each on 16 vCPUs (Intel Xeon)."]}